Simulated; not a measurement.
{"formula": "GaAl4P5", "space_group": "Imm2", "property": "phonon spectrum", "method": {"name": "harmonic phonons by finite displacements in r²SCAN", "program": "The DFT code for the forces and phonopy 4.13 for the interpolation, with our own scripts for the force constants and sums", "known_error": "In our tests of r²SCAN on insulators without moments, the highest optical frequency at Γ, without any longitudinal shift, was typically 1.3% from the measured one (91 crystals) and the entropy at 298 K 1.2% (62), with nine in ten within about 6 and 4%, but one soft polar mode was 30% too low."}, "notes": ["The force constants are from frozen waves at 10 distinct wavevectors, on a superlattice that is at least 10 Å across.", "The LO–TO splitting is from Born charges and ε∞ found by perturbation theory with r²SCAN.", "The optical frequencies at Γ are without the shift of the longitudinal modes.", "The sums over the modes are given whether or not the crystal survives to each temperature, and leave out anharmonicity and thermal expansion.", "An instability between the calculated wavevectors could be missed, as could a weak one to a uniform strain.", "The Debye temperature is that of a Debye spectrum with the same mean frequency, and can lie far from the usual one, which rests on the sound waves.", "The dispersion's lines are in the reciprocal axes of the conventional cell, and run from Γ up to the wave that doubles the primitive cell. A point with * is interpolated, which is least sure for the lowest branches, and can make a real mode imaginary. At ζ = 0 the longitudinal modes have their shift for that direction.", "Wavevectors q are in the reciprocal axes of the conventional cell. After ≡ comes the shortest equivalent one.", "The remaining notes are on the crystal's structure and ground state.", "The gap in r²SCAN is typically 20 to 30% too narrow, by our tests."], "values": {"has_imaginary_modes": false, "highest_frequency_cm-1": 492, "optical_frequencies_at_gamma_cm-1": [98, 116, 138, 140, 153, 153, 170, 196, 226, 232, 312, 336, 341, 346, 353, 397, 412, 413, 420, 422, 426, 428, 436, 439, 441, 451, 455], "highest_longitudinal_frequency_at_gamma_cm-1": 492, "frequencies_at_zone_boundary_cm-1": {"q = (0, 0, 1) ≡ (0, 1, 0)": [55, 66, 76, 89, 113, 124, 137, 143, 149, 151, 190, 200, 287, 288, 340, 345, 346, 362, 392, 405, 413, 418, 426, 429, 432, 437, 439, 439, 474, 485], "q = (0, 1/2, 1/2)": [88, 100, 108, 115, 118, 122, 126, 128, 133, 137, 204, 226, 258, 289, 324, 346, 359, 364, 412, 420, 422, 423, 423, 427, 428, 430, 435, 440, 460, 470], "q = (1/2, 0, 1/2)": [101, 102, 118, 138, 149, 155, 172, 179, 194, 200, 264, 304, 310, 323, 329, 335, 354, 356, 386, 387, 399, 409, 414, 418, 422, 425, 430, 432, 435, 441], "q = (1/2, 1/2, 0)": [113, 120, 135, 145, 152, 161, 162, 167, 180, 183, 248, 267, 292, 315, 334, 354, 358, 363, 406, 408, 410, 412, 414, 415, 418, 422, 427, 431, 438, 444]}, "dispersion_cm-1": {"(ζ, 0, 0)": {"ζ = 0": [0, 0, 0, 98, 116, 138, 140, 153, 153, 169, 196, 226, 232, 313, 336, 341, 350, 353, 397, 412, 413, 420, 422, 426, 428, 436, 441, 451, 455, 490], "ζ = 1/2*": [111, 120, 135, 143, 158, 160, 161, 169, 179, 183, 249, 271, 282, 328, 329, 351, 359, 363, 406, 408, 410, 412, 415, 416, 420, 423, 423, 434, 436, 444], "ζ = 1": [55, 66, 76, 89, 113, 124, 137, 143, 149, 151, 190, 200, 287, 288, 340, 345, 346, 362, 392, 405, 413, 418, 426, 429, 432, 437, 439, 439, 474, 485]}, "(0, ζ, 0)": {"ζ = 0": [0, 0, 0, 98, 116, 138, 140, 153, 153, 170, 196, 226, 232, 313, 337, 341, 346, 355, 398, 412, 413, 420, 422, 427, 428, 436, 439, 451, 455, 491], "ζ = 1/2*": [32, 44, 67, 85, 117, 121, 142, 147, 152, 177, 186, 203, 261, 306, 334, 346, 348, 357, 394, 413, 413, 419, 419, 430, 430, 436, 438, 443, 467, 489], "ζ = 1": [55, 66, 76, 89, 113, 124, 137, 143, 149, 151, 190, 200, 287, 288, 340, 345, 346, 362, 392, 405, 413, 418, 426, 429, 432, 437, 439, 439, 474, 485]}, "(0, 0, ζ)": {"ζ = 0": [0, 0, 0, 98, 116, 139, 140, 153, 153, 169, 196, 226, 232, 315, 336, 341, 346, 353, 397, 413, 414, 420, 423, 426, 428, 439, 441, 445, 455, 492], "ζ = 1/2*": [88, 103, 104, 115, 118, 122, 123, 126, 137, 138, 206, 235, 240, 304, 317, 346, 358, 364, 415, 418, 423, 423, 424, 426, 427, 430, 431, 447, 455, 472], "ζ = 1": [55, 66, 76, 89, 113, 124, 137, 143, 149, 151, 190, 200, 287, 288, 340, 345, 346, 362, 392, 405, 413, 418, 426, 429, 432, 437, 439, 439, 474, 485]}}, "density_of_states": {"bin_width_cm-1": 25, "percent_of_modes": [0, 0, 1, 3, 7, 9, 8, 6, 2, 2, 3, 4, 4, 6, 5, 3, 17, 16, 3, 1]}, "mean_frequency_cm-1": 297, "mean_frequency_by_element_cm-1": {"Ga": 176, "Al": 312, "P": 309}, "debye_temperature_of_the_mean_frequency_K": 570, "widest_gap_cm-1": 13, "branch_groups": [{"branches": 18, "range_cm-1": [0, 365], "kinetic_energy_percent": {"P": 52, "Al": 32, "Ga": 16}}, {"branches": 12, "range_cm-1": [378, 492], "kinetic_energy_percent": {"Al": 52, "P": 48}}], "zero_point_energy_meV_per_atom": 55.2, "vibrational_free_energy_meV_per_atom": {"50 K": 55, "100 K": 54, "200 K": 44, "298 K": 26, "600 K": -68, "1000 K": -249}, "vibrational_entropy_J_per_K_mol_atoms": {"50 K": 1.1, "100 K": 4.9, "200 K": 13.8, "298 K": 21.3, "600 K": 37.1, "1000 K": 49.4}, "isochoric_heat_capacity_J_per_K_mol_atoms": {"50 K": 2.9, "100 K": 8.6, "200 K": 17.0, "298 K": 20.7, "600 K": 23.7, "1000 K": 24.5}, "isochoric_specific_heat_at_298_K_J_per_g_K": 0.621, "mean_on_site_force_constant_N_per_m": {"Ga": 166, "Al": 181, "P": 200}, "rms_displacement_along_one_axis_at_298_K_Å": {"Ga": 0.084, "Al": 0.084, "P": 0.079}, "rms_displacement_along_one_axis_at_0_K_Å": {"Ga": 0.042, "Al": 0.051, "P": 0.048}, "rms_displacement_by_axis_at_298_K_Å": {"Ga": {"a": 0.083, "b": 0.085, "c": 0.084}, "Al": {"a": 0.083, "b": 0.084, "c": 0.084}, "P": {"a": 0.078, "b": 0.079, "c": 0.079}}}, "structure": {"cell": {"a": 3.873, "b": 19.354, "c": 5.471}, "sites": [["Ga", "2a", 0, 0, 0], ["Al", "4d", 0, 0.1998, 0.0002], ["Al", "4d", 0, 0.4002, 0], ["P", "2b", 0, 0.5, 0.7497], ["P", "4d", 0, 0.0999, 0.7497], ["P", "4d", 0, 0.3, 0.7502]], "relaxed_in": "r²SCAN", "starting_structure": "a guess, made by putting other elements into another crystal's structure, and relaxing or resizing it with learned potentials"}, "ground_state": {"method": "r²SCAN", "program": "dft", "energy_above_hull_meV_per_atom": 2, "magnetic_order": "none"}, "notes_on_the_results": {"notes": ["The zone's boundary is listed only where a wave doubles the cell. The softest mode there has 44% of its kinetic energy on Ga, 38% on P and 18% on Al, and moves the atoms mostly along a."]}, "run_times": {"this_property": ["r²SCAN single point (10 atoms, 192 k-points): 20 s on 4 vCPUs (AMD EPYC).", "r²SCAN single point, 154 runs: from 7 s (10 atoms, 192 k-points) to 46 s (60 atoms, 32 k-points) on 16 vCPUs (AMD EPYC), summing to 59 min.", "r²SCAN DFPT permittivity and Born charges with their ground state (10 atoms, 80 k-points, further k-points of its own for the field's response): 26 s on 16 vCPUs (AMD EPYC).", "phonopy, phonon spectrum and thermal properties from given force constants (10 atoms): 4 s on 4 vCPUs (AMD EPYC).", "phonopy, phonon density of states from given force constants (10 atoms): 2 s on 4 vCPUs (AMD EPYC).", "phonopy, phonon dispersion from given force constants (10 atoms): 2 s on 4 vCPUs (AMD EPYC).", "Together these used 16 vCPU-hours."]}}